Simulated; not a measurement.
{"title": "Ordered monolayers of R–PO(OH)₂ (R = undecyl) on bare monoclinic HfO₂(001)", "method": "Plane-wave PAW DFT in VASP 6.6.1, at 0 K with no vibrations. rev-vdW-DF2 relaxed the structures, and r²SCAN+rVV10, optB88-vdW and BEEF-vdW are single points on those. The three vdW-DFs use VASP's recommended PAW datasets at 500 eV, and r²SCAN+rVV10 harder ones at 600 eV. The single points have real-space projectors, a dipole correction and on a metal a finer mesh of k-points than the relaxations. Smearing is Gaussian, of 0.15 eV on a metal and otherwise 0.03, and energies are extrapolated to none. At each density, rigid molecules with extended chains were packed from random starts, the learned potential PET-MAD-S with D3 relaxed and varied the best of those, and DFT relaxed the lowest few. The free molecule is the lowest of up to four conformers, with its chain extended. A second search on the potential began from the lowest arrangements of the heads and their protons that it had found with ethyl tails.", "known_errors": "This kind of calculation missed our marks against measured monolayers, each of which was compared at its measured density, or else at the one with the lowest energy per molecule. For 33 layers the change of work function was off by 0.5 to 0.6 eV (69 to 87%, by the functional), mostly too negative, which is about as poor as guessing one value. Only 8 of those were measured from a clean face, and there rev-vdW-DF2 was off by 0.4 eV (56%). The tilts of 22 were off by 23° (109%), mostly too large. The thicknesses of 13 were off by 18%, and the densities of 18 by 19%, both mostly too small. The energies are unchecked. A second, harder search of 55 random layers found a packing over 0.1 eV lower for 3 of them, by up to 0.3 eV (16%). It moved their changes of work function, which depend strongly on the packing, by about 0.14 eV (12%) on average, and by up to 1.6 eV. Finer k-points moved 16 layers' energies by at most 0.02 eV (0.3% on average). The layer is a perfect crystal with at most three molecules in its cell, on a flat face. So small a cell can space the heads unevenly, which overstates a layer's crowding. A real layer has disordered chains, domains and pinholes, and may rebuild the face, as thiolates do on Cu, Ag and Au by binding adatoms. The search started from the stated form of the head, with acidic protons free to move, so another form may be lower. No barrier to forming the layer, or to its falling apart, was calculated. The energies leave out the entropy that a gas loses on binding, and any solvent, so they don't by themselves say which density forms. ", "face": {"name": "bare monoclinic HfO₂(001)", "made": "The slab was cut from the bulk crystal, with 4 trilayers, of which the lowest is held. Its back is bare and relaxed. It keeps the lattice constants of r²SCAN+rVV10, and was relaxed again in each layer's own cell.", "reference": "In some cells the clean face takes another form, which in rev-vdW-DF2 lowers its energy by 0.26 eV per nm², and changes its work function by +0.32 eV. The energies and changes of work function all count from that form, whose gain per area and vacuum level are from runs in one such cell."}, "molecule": {"formula": "C₁₁H₂₅O₃P", "smiles": "OP(=O)(O)CCCCCCCCCCC", "R": "undecyl"}, "equation": "R–PO(OH)₂ → RPO₃H* + H*", "notation": "* marks what is on the face, and a negative energy is downhill from the clean face and the gas. The H* is on one of the face's anions. A tilt is from the face's normal, and the thickness runs from the clean face's highest atom to each molecule's highest, both other than H, and is averaged over the cell's molecules. The change of work function is that of the vacuum level over the face, against that under the slab. It leaves out band bending.", "layers": [{"molecules_per_nm²": 3.79, "area_per_molecule_Å²": 26.4, "molecules_in_the_cell": 1, "k_points": "3×3", "energy_of_the_equation_per_molecule_eV": {"rev-vdW-DF2": -4.19, "r²SCAN+rVV10": -4.57, "optB88-vdW": -4.72, "BEEF-vdW": -3.22}, "energy_per_area_in_rev-vdW-DF2_eV_per_nm²": -15.9, "change_of_work_function_eV": {"rev-vdW-DF2": -1.81, "r²SCAN+rVV10": -1.83, "optB88-vdW": -1.82, "BEEF-vdW": -1.77}, "tilt_of_each_tail_degrees": [49], "thickness_Å": 11.5, "gauche_bonds_within_the_cell's_tails": 0, "each_molecule's_bonds_to_the_face_Å": ["O–Hf 2.17, O–Hf 2.24, O–Hf 2.44"], "packings_relaxed_with_the_potential": 240, "DFT's_other_packings_above_it_eV_per_molecule": [0.15, 0.22, 0.36], "notes_on_the_results": {"doubts": ["One of the face's O has moved by 0.8 Å under the layer, and the values include that change of the face."]}}, {"molecules_per_nm²": 2.53, "area_per_molecule_Å²": 39.6, "molecules_in_the_cell": 2, "k_points": "2×3", "energy_of_the_equation_per_molecule_eV": {"rev-vdW-DF2": -4.43, "r²SCAN+rVV10": -4.91, "optB88-vdW": -4.91, "BEEF-vdW": -3.5}, "energy_per_area_in_rev-vdW-DF2_eV_per_nm²": -11.2, "change_of_work_function_eV": {"rev-vdW-DF2": -2.32, "r²SCAN+rVV10": -2.33, "optB88-vdW": -2.32, "BEEF-vdW": -2.25}, "tilt_of_each_tail_degrees": [63, 64], "thickness_Å": 8.4, "gauche_bonds_within_the_cell's_tails": 0, "each_molecule's_bonds_to_the_face_Å": ["O–Hf 2.12, O–Hf 2.16, O–Hf 2.32, O–Hf 2.35", "O–Hf 2.22, O–Hf 2.23, O–Hf 2.27, O–Hf 2.28"], "packings_relaxed_with_the_potential": 452, "DFT's_other_packings_above_it_eV_per_molecule": [0.02, 0.1], "notes_on_the_results": {"doubts": ["Protons moved as it relaxed. In each cell the molecules have given 4 to the face, where by the equation they give 2. The values are of the relaxed structure.", "One of the face's O has moved by 2.8 Å under the layer, and the values include that change of the face."]}}], "between_the_densities": {"molecules_per_nm²_with_the_lowest_energy_per_molecule": {"rev-vdW-DF2": 2.53, "r²SCAN+rVV10": 2.53, "optB88-vdW": 2.53, "BEEF-vdW": 2.53}, "one_density_is_within_0.05_eV_of_the_lowest_in_every_method": true, "energy_of_each_added_molecule_eV": {"from 2.53 to 3.79 per nm²": {"rev-vdW-DF2": -3.7, "r²SCAN+rVV10": -3.9, "optB88-vdW": -4.3, "BEEF-vdW": -2.7}}, "note": "An added molecule's energy is a small difference between two layers, which magnifies their errors several times."}, "structure_of_one_layer": {"molecules_per_nm²": 3.79, "cell_Å": [[5.089, 0.0, 0.0], [0.0, 5.184, 0.0], [0.0, 0.0, 48.0]], "atoms_Å": ["O 4.04 3.69 1.00 held", "O 1.29 1.03 1.26 held", "Hf 2.81 4.95 1.89 held", "Hf 0.11 2.40 2.10 held", "O 1.55 3.67 2.67 held", "O 3.63 1.30 3.00 held", "O 3.94 3.97 3.57", "O 0.87 1.61 4.00", "Hf 2.48 2.81 4.46", "Hf 4.75 0.22 4.83", "O 1.25 4.19 5.28", "O 3.18 1.30 5.75", "O 3.61 3.85 6.15", "O 0.43 0.96 6.69", "Hf 2.08 4.96 7.10", "Hf 4.31 2.37 7.47", "O 0.85 3.55 7.92", "O 2.75 1.31 8.38", "O 3.19 3.96 8.79", "O -0.02 1.60 9.33", "Hf 1.66 2.74 9.73", "Hf 3.94 0.17 10.16", "O 0.50 4.21 10.58", "O 2.13 1.00 10.87", "O -0.67 1.28 11.96", "P -1.28 2.60 12.46", "O -2.03 3.42 11.34", "O -0.12 3.54 12.98", "C -2.32 2.37 13.90", "C -2.66 3.70 14.59", "C -3.65 3.54 15.74", "C -4.18 4.88 16.25", "C -5.15 4.74 17.42", "C -5.70 6.08 17.91", "C -6.67 5.94 19.09", "C -7.22 7.28 19.58", "C -8.18 7.16 20.77", "C -8.71 8.51 21.25", "C -9.68 8.39 22.43", "H 0.33 3.92 12.15", "H -1.79 1.68 14.57", "H -3.24 1.86 13.55", "H -1.73 4.16 14.96", "H -3.08 4.40 13.85", "H -4.50 2.92 15.40", "H -3.17 2.98 16.57", "H -4.68 5.40 15.41", "H -3.33 5.52 16.55", "H -5.99 4.08 17.13", "H -4.64 4.23 18.26", "H -6.22 6.60 17.07", "H -4.86 6.75 18.20", "H -6.15 5.43 19.93", "H -7.51 5.28 18.81", "H -7.73 7.80 18.75", "H -6.37 7.94 19.86", "H -9.03 6.51 20.48", "H -7.67 6.64 21.60", "H -7.85 9.15 21.54", "H -9.20 9.03 20.41", "H -9.19 7.92 23.30", "H -10.55 7.77 22.16", "H -10.05 9.38 22.74", "H 1.43 0.26 10.86"]}, "run_times": ["rev-vdW-DF2 relaxation of a molecule in VASP, with the learned potential PET-MAD-S choosing the steps, 4 runs (40 atoms): 436 to 760 s each on 32 vCPUs (AMD EPYC).", "single points of a molecule in VASP, in rev-vdW-DF2, optB88-vdW, BEEF-vdW (40 atoms): 299 s on 32 vCPUs (Intel Xeon).", "single points of a molecule in VASP, in r²SCAN+rVV10 (40 atoms): 511 s on 32 vCPUs (AMD EPYC).", "search over packings with the learned potential PET-MAD-S and D3, 11 runs (37 to 64 atoms): 171 to 665 s each on 16 vCPUs (AMD EPYC, Intel Xeon).", "rev-vdW-DF2 relaxation in VASP, with the learned potential PET-MAD-S choosing the steps, 9 runs (64 to 152 atoms): 314 to 2,241 s each on 32 vCPUs (AMD EPYC, Intel Xeon).", "rev-vdW-DF2 relaxation in VASP, with the learned potential PET-MAD-S choosing the steps, 2 runs (24 atoms): 178 to 545 s each on 16 vCPUs (AMD EPYC).", "single points in VASP, in rev-vdW-DF2, optB88-vdW, BEEF-vdW, 3 runs (64 to 152 atoms): 239 to 1,266 s each on 32 vCPUs (AMD EPYC).", "single points in VASP, in r²SCAN+rVV10, 4 runs (24 to 152 atoms): 299 to 2,519 s each on 32 vCPUs (AMD EPYC, Intel Xeon).", "single points in VASP, in rev-vdW-DF2, with spin, 2 runs (64 to 152 atoms): 191 to 2,132 s each on 32 vCPUs (AMD EPYC, Intel Xeon).", "single points in VASP, in rev-vdW-DF2, optB88-vdW, BEEF-vdW (24 atoms): 341 s on 16 vCPUs (AMD EPYC).", "search over packings with the learned potential PET-MAD-S and D3, 11 runs (98 to 152 atoms): 724 to 2,071 s each on 32 vCPUs (AMD EPYC, Intel Xeon)."]}